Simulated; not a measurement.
{"formula": "Sr2C2At", "space_group": "C2/c", "property": "Bader charges", "method": {"name": "r²SCAN+rVV10, with Bader's analysis of the density", "program": "our DFT code", "known_error": "In our tests on over 100 crystals, our DFT code's and VASP's mean charges of an element differed by 0.01 e in the median, and by about 0.3 e at most, in perchlorates, where our DFT code's match a calculation with all the electrons."}, "notes": ["A Bader charge is not an oxidation state: in a salt it's usually smaller, and in an alloy it also counts how the atoms share the space.", "Our own script averages the atoms' charges, and gives any maximum of the density on a bond between two like atoms of a non-metal or metalloid to those atoms.", "Electrons between the atoms, as in an electride, count as an atom's unless the density has a maximum there.", "The values leave out spin–orbit coupling.", "The remaining notes are on the crystal's structure and ground state.", "Nearly all the compounds of At from which the hull is built are copies of like elements' compounds, so a missing competing phase is likelier than usual.", "Spin–orbit coupling, left out unless a result names it, is strong in At. In our r²SCAN tests it raised four astatides' formation energies by 0.2 eV per At atom, lowered KAtF₄'s by as much, and narrowed the astatides' gaps by up to 0.9 eV."], "values": {"mean_charges_e": {"Sr": 1.43, "C": -1.01, "At": -0.85}, "mean_basin_volumes_Å3": {"Sr": 20.2, "C": 19.6, "At": 52.6}}, "structure": {"cell": {"a": 15.989, "b": 4.487, "c": 7.523, "beta": 101.33}, "sites": [["Sr", "8f", 0.1568, 0.1846, 0.145], ["C", "8f", 0.2299, 0.3567, 0.53], ["At", "4e", 0, 0.7108, 0.25]], "relaxed_in": "r²SCAN+rVV10", "starting_structure": "a guess, made by putting other elements into another crystal's structure, with its cell estimated from like compounds, by learned potentials and a fit to DFT's volumes"}, "ground_state": {"method": "r²SCAN+rVV10", "program": "our DFT code", "energy_above_hull_meV_per_atom": 0, "magnetic_order": "none"}, "run_times": {"this_property": ["Our DFT code, r²SCAN+rVV10 single point with Bader charges (10 atoms, 405 k-points): 14 s on 16 vCPUs (AMD EPYC)."]}}